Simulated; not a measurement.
{"series": "Ordered monolayers: R = 11-hydroxyundecyl; bare rutile SnO₂(110); 3.11 molecules per nm²", "what_changes": "the head", "about": "These values are gathered from the members' own records, and the series may have further members that aren't given here. A pair of members is compared in the methods that have both. The methods disagree on it if two put it in opposite orders, each by more than any stated margin, and it's otherwise too close to tell if one is within that margin. Signs are counted likewise. A percentage is null where the mean size is within the margin. Agreement between methods doesn't show that they're right.", "quantities": [{"quantity": "the energy of the equation, per molecule, in eV", "methods_and_checks": ["Plane-wave PAW DFT in VASP 6.6.1, at 0 K with no vibrations. rev-vdW-DF2 relaxed the structures, and r²SCAN+rVV10, optB88-vdW and BEEF-vdW are single points on those. These calculations missed our marks against measured monolayers, as their changes of work function are off by 69 to 87%, mostly too negative, and their energies are unchecked. A second, harder search of 55 random layers found a packing over 0.1 eV lower for 3 of them, by up to 0.3 eV (16%). It moved their changes of work function, which depend strongly on the packing, by about 0.14 eV (12%) on average, and by up to 1.6 eV."], "members": [{"member": "R–COOH → RCOO* + H*", "rev-vdW-DF2": -3.22, "r²SCAN+rVV10": -3.56, "optB88-vdW": -3.71, "BEEF-vdW": -2.72}, {"member": "R–PO(OH)₂ → RPO₃H* + H*", "note": "A proton has passed between the cell's heads, which hold 0 and 2 acidic H, so the equation gives only their average form.", "rev-vdW-DF2": -4.18, "r²SCAN+rVV10": -4.65, "optB88-vdW": -4.7, "BEEF-vdW": -3.46}, {"member": "R–SH → RS* + H*", "rev-vdW-DF2": -2.77, "r²SCAN+rVV10": -3.05, "optB88-vdW": -3.21, "BEEF-vdW": -2.07}], "agreement": {"margin": 0.1, "all methods": {"on_each_member's_sign": {"agree": 3, "disagree": 0}, "on_each_pair's_order": {"agree": 3, "disagree": 0}}, "r²SCAN+rVV10 against rev-vdW-DF2": {"on_each_member's_sign": {"agree": 3, "disagree": 0}, "on_each_pair's_order": {"agree": 3, "disagree": 0}, "mean_difference": -0.363, "mean_absolute_difference_as_percent_of_the_mean_size": 10.7, "mean_absolute_difference_in_changes_between_members_as_percent_of_their_mean_size": 13.5}, "optB88-vdW against rev-vdW-DF2": {"on_each_member's_sign": {"agree": 3, "disagree": 0}, "on_each_pair's_order": {"agree": 3, "disagree": 0}, "mean_difference": -0.483, "mean_absolute_difference_as_percent_of_the_mean_size": 14.3, "mean_absolute_difference_in_changes_between_members_as_percent_of_their_mean_size": 5.7}, "BEEF-vdW against rev-vdW-DF2": {"on_each_member's_sign": {"agree": 3, "disagree": 0}, "on_each_pair's_order": {"agree": 3, "disagree": 0}, "mean_difference": 0.64, "mean_absolute_difference_as_percent_of_the_mean_size": 18.9, "mean_absolute_difference_in_changes_between_members_as_percent_of_their_mean_size": 15.6}}}, {"quantity": "the change of work function, in eV", "methods_and_checks": ["Plane-wave PAW DFT in VASP 6.6.1, at 0 K with no vibrations. rev-vdW-DF2 relaxed the structures, and r²SCAN+rVV10, optB88-vdW and BEEF-vdW are single points on those. These calculations missed our marks against measured monolayers, as their changes of work function are off by 69 to 87%, mostly too negative, and their energies are unchecked. A second, harder search of 55 random layers found a packing over 0.1 eV lower for 3 of them, by up to 0.3 eV (16%). It moved their changes of work function, which depend strongly on the packing, by about 0.14 eV (12%) on average, and by up to 1.6 eV."], "members": [{"member": "R–COOH → RCOO* + H*", "rev-vdW-DF2": -2.51, "r²SCAN+rVV10": -2.57, "optB88-vdW": -2.51, "BEEF-vdW": -2.43}, {"member": "R–PO(OH)₂ → RPO₃H* + H*", "note": "A proton has passed between the cell's heads, which hold 0 and 2 acidic H, so the equation gives only their average form.", "rev-vdW-DF2": -1.37, "r²SCAN+rVV10": -1.42, "optB88-vdW": -1.37, "BEEF-vdW": -1.31}, {"member": "R–SH → RS* + H*", "rev-vdW-DF2": -1.48, "r²SCAN+rVV10": -1.48, "optB88-vdW": -1.48, "BEEF-vdW": -1.41}], "agreement": {"margin": 0.3, "all methods": {"on_each_member's_sign": {"agree": 3, "disagree": 0}, "on_each_pair's_order": {"agree": 2, "disagree": 0, "too_close_to_tell": 1}}, "r²SCAN+rVV10 against rev-vdW-DF2": {"on_each_member's_sign": {"agree": 3, "disagree": 0}, "on_each_pair's_order": {"agree": 2, "disagree": 0, "too_close_to_tell": 1}, "mean_difference": -0.0367, "mean_absolute_difference_as_percent_of_the_mean_size": 2.1, "mean_absolute_difference_in_changes_between_members_as_percent_of_their_mean_size": 5.3}, "optB88-vdW against rev-vdW-DF2": {"on_each_member's_sign": {"agree": 3, "disagree": 0}, "on_each_pair's_order": {"agree": 2, "disagree": 0, "too_close_to_tell": 1}, "mean_difference": 0.0, "mean_absolute_difference_as_percent_of_the_mean_size": 0.0, "mean_absolute_difference_in_changes_between_members_as_percent_of_their_mean_size": 0.0}, "BEEF-vdW against rev-vdW-DF2": {"on_each_member's_sign": {"agree": 3, "disagree": 0}, "on_each_pair's_order": {"agree": 2, "disagree": 0, "too_close_to_tell": 1}, "mean_difference": 0.07, "mean_absolute_difference_as_percent_of_the_mean_size": 3.9, "mean_absolute_difference_in_changes_between_members_as_percent_of_their_mean_size": 1.8}}}]}